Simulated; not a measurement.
{"formula": "La3Mn2C6", "space_group": "P6_3/m", "property": "orbital make-up of the electronic states", "method": {"name": "r²SCAN, with Löwdin's projections of the states", "program": "our DFT code", "known_error": "In our tests on 61 crystals, our DFT code and VASP agreed within 0.05 eV on a centre and 1 point on a share nine times in ten, but another choice of orbitals often changes a share by 10 to 60% of itself, and typically moves a centre by 0.1 eV, or by 0.3 for an early metal's d and 0.7 for a metal's p."}, "notes": ["Our DFT code projects the states on free atoms' orbitals, made orthogonal by Löwdin's method, and our own script averages over energy, so counts and shares are approximate.", "A shell's centre is the mean energy of the middle 80% of its filled states, over all its element's atoms, and its marks are the means around their 10% and 90% points. Its count includes its share of the bonds, so a formally empty shell has one too.", "Energies are from the Fermi level, and states are counted down to −12 eV, or −17 for La 5d and C 2p. A shell may have gaps between its marks, so its centre is a mean and needn't be a level. Weight in a distant band can pull a mark far out, and the centre too.", "Densities of states are of both spins, and are converged to about 5%, except beside narrow peaks and in dips. Those at the Fermi level are averaged over about 0.1 eV, so beside a steep edge they take in its tail.", "The rest of the states lies in shells that aren't named, such as most elements' outer s, or in no orbital, as between the atoms. Most metals' empty p shells aren't projected on, so their neighbours' counts and shares take in part of that weight.", "The d shell of La is wide enough to take in part of the neighbours' states, so its weight in the filled states and at the Fermi level can be too high.", "The f shell of La is empty in the free atom, so its count is mixed in from other states, and its weight in the filled states and at the Fermi level depends much on the projection.", "The remaining notes are on the crystal's structure and ground state.", "r²SCAN can give a metal moments that are too large, or that the real one lacks, and can choose the wrong order."], "caution": "The crystal's structure or ground state is in some doubt; see the notes after the results.", "values": {"filled_shells": {"La 5d": {"electrons_per_atom": 1.9, "centre_eV": -3.23, "lower_mark_eV": -9.1, "upper_mark_eV": -0.7}, "La 4f": {"electrons_per_atom": 0.2, "centre_eV": -2.18, "lower_mark_eV": -6.1, "upper_mark_eV": -0.5}, "Mn 3d": {"electrons_per_atom": 5.6, "centre_eV": -2.68, "lower_mark_eV": -5.7, "upper_mark_eV": -0.8}, "C 2p": {"electrons_per_atom": 3.1, "centre_eV": -4.66, "lower_mark_eV": -9.4, "upper_mark_eV": -1.4}}, "states_at_the_fermi_level_per_eV_per_atom": 0.041, "mean_states_per_eV_per_atom_in_ranges_from_the_fermi_level": {"−1.5 to 0 eV": 0.54, "−0.3 to 0 eV": 0.12, "0 to 0.3 eV": 0.11, "0 to 1.5 eV": 0.43}, "shares_at_the_fermi_level_percent": {"C 2p": 29, "La 5d": 26, "Mn 3d": 24, "La 4f": 7, "the rest": 14}, "states_at_the_fermi_level_per_eV_per_atom_of_its_element": {"La 5d": 0.039, "La 4f": 0.01, "Mn 3d": 0.053, "C 2p": 0.021}}, "structure": {"cell": {"a": 8.446, "c": 5.372}, "sites": [["La", "6h", 0.3912, 0.0735, 0.25], ["Mn", "2b", 0, 0, 0], ["Mn", "2c", "1/3", "2/3", 0.25], ["C", "6h", 0.0377, 0.7886, 0.25], ["C", "6h", 0.1523, 0.7208, 0.25]], "relaxed_in": "r²SCAN", "starting_structure": "a guess, made by putting other elements into another crystal's structure, and relaxing or resizing it with learned potentials"}, "ground_state": {"method": "r²SCAN", "program": "our DFT code", "energy_above_hull_meV_per_atom": 27, "magnetic_order": "antiferromagnetic"}, "notes_on_the_results": {"notes": ["Within 1.5 eV of the Fermi level the density of states, per eV and atom and averaged over about 0.1 eV, is highest (0.95) at −1.05 eV. It stays above half of that from −1.83 to −0.63 eV, which reaches beyond those 1.5 eV. Within 1.5 eV of the Fermi level it is lowest (0.041) at the Fermi level.", "The remaining notes are on the crystal's structure and ground state.", "In its magnetic order, a distortion strains the crystal by up to 0.5% and shifts atoms by up to 0.06 Å, which is averaged out in the structure that is given."]}, "run_times": {"this_property": ["Our DFT code, r²SCAN single point with density of states (44 atoms, 72 k-points, 480-point k-mesh for the density of states, spin-polarised): 3.8 min on 16 vCPUs (AMD EPYC)."]}}